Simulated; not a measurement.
{"formula": "Ra2EuTeO6", "space_group": "Fm-3m", "property": "magnetic ground state among collinear orders", "method": {"name": "r²SCAN", "program": "dft", "known_error": "On compounds whose moments are Eu's in our tests, it told rightly whether a magnet has a net moment or is an antiferromagnet in 40 of 65, gave a net moment to 25 of the 51 antiferromagnets, and gave moments to all 6 that have no magnetic order."}, "notes": ["The moments are spins alone, and a site's is that within a sphere whose radius is about 0.4 of its atom's shortest bond.", "The values with spin–orbit coupling rest on a further run, with no atom moved and the spins started along c. All the others leave it out.", "Nearly all the compounds of Ra from which the hull is built are copies of like elements' compounds, so a missing competing phase is likelier than usual.", "r²SCAN can make the volume of a compound of divalent Eu 5% too small.", "r²SCAN can choose the wrong magnetic order in a metal."], "caution": "Some of these results are doubtful; see the notes after them.", "values": {"magnetic_order": "ferromagnetic", "kind_of_order_is_decided_in_this_method": false, "net_moment_μB_per_formula_unit": 7.0, "magnetisation_T": 0.5, "site_moments_μB": {"Eu": 6.57, "Te": 0.03}, "spin_polarisation_at_fermi_level_percent": null, "with_spin_orbit": {"sizes_of_spin_moments_μB": {"Eu": 6.52}, "net_spin_moment_μB_per_formula_unit": 6.96}, "without_it_on_the_same_k_points": {"sizes_of_spin_moments_μB": {"Eu": 6.56}, "net_spin_moment_μB_per_formula_unit": 6.98}, "list_of_orders": [{"order": "parallel spins", "energy_meV_per_magnetic_atom": 0}, {"order": "spins opposed in half of the Eu–Eu pairs at 6.14 Å", "energy_meV_per_magnetic_atom": 3.6}, {"order": "spins opposed in 2/3 of the Eu–Eu pairs at 6.14 Å", "energy_meV_per_magnetic_atom": 5.8}]}, "structure": {"cell": {"a": 8.69}, "sites": [["Ra", "8c", 0.25, 0.25, 0.25], ["Eu", "4a", 0, 0, 0], ["Te", "4b", 0.5, 0.5, 0.5], ["O", "24e", 0.2739, 0, 0]], "relaxed_in": "r²SCAN", "starting_structure": "a guess, made by putting other elements into another crystal's structure, with its cell estimated from like compounds, by learned potentials and a fit to DFT's volumes"}, "ground_state": {"method": "r²SCAN", "program": "dft", "energy_above_hull_meV_per_atom": 0}, "notes_on_the_results": {"notes": ["By their coarse meshes of k-points, the list's energies can be several meV off.", "The crystal's relaxation began in space group R-3 with 10 atoms in the primitive cell, and ended within 0.03 Å of the higher symmetry of space group Fm-3m.", "The magnetic order is undecided, since the lowest states are too close to rank with confidence. One of them has opposed spins and no net moment, and the values are for another.", "This is the lowest state found from five collinear starts. The list's distances and energies, per Eu, are from rougher runs with fewer k-points, on the structure relaxed from parallel spins. With the two compared states relaxed and with the full k-points, the best other state lies 3.9 meV per Eu higher.", "r²SCAN puts europium's filled 4f states too high, which often closes a gap, and then makes its magnetic order and spin polarisation unreliable. In that functional the crystal's electrons nearly fill whole bands, so the real one may well be a semiconductor.", "No value is given for the spin polarisation at the Fermi level, since the states vary too steeply with energy there for an average to describe them."]}}